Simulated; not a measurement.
{"subject": "Segregation of Zr to the (10-13)[1-210] symmetric tilt boundary of Ru (hcp)", "series": ["Guests at the (10-13)[1-210] symmetric tilt boundary of Ru (hcp), in which the guest changes", "Zr at the grain boundaries of Ru (hcp), in which the boundary changes", "Zr at the (10-13)[1-210] symmetric tilt boundary of hcp metals, in which the host changes"], "method": "Plane-wave PAW r²SCAN, at a cutoff of 450 eV, with no spin–orbit coupling, zero-point energy or entropy. The periodic cell has 132 sites and one guest for every 0.67 nm² of the boundary, 8.1 Å from its images. Its size is fixed, and its second boundary, whose atoms are held, is 13.5 Å away. The learned potential PET-MAD proposed forms at the boundary from 22 starts. r²SCAN relaxed 6 of those forms, mostly the likeliest to be lowest. The perfect crystal, in a cell of 96 sites, was searched likewise. The starts had the guest both on sites and in holes, and an atom that it replaces goes to the perfect crystal. A guest beside a vacancy wasn't tried, and a large one may lie lower there. Relaxations ran to 0.015 eV/Å, looser than the program's default, on 6 k-points with a Gaussian smearing of 0.25 eV. Each energy is a single point on 30 k-points, at a smearing of 0.15 eV, with a search for lower electronic states, extrapolated to no smearing. In those the program solves a few k-points and interpolates to the rest, which isn't its default, and the search's trials take a coarser mesh. The other cells' meshes are about as dense. The other methods are such single points on r²SCAN's lowest structures, scaled to their own volume of Ru: PBEsol (360 eV, lengths × 0.9954) and RPBE (360 eV, lengths × 1.0116). Neighbours are an element's atoms up to 1.25 times as far as its nearest. A segregation energy is a form's energy less that of the guest's lowest form in the perfect crystal, so a negative one means that the boundary binds it. Whether the guest would dissolve or precipitate isn't tested.", "known_errors": "In our tests on 14 cases in metals, twice the area moved the lowest segregation energy by 0.04 eV on average (6% of the mean size, and at most 0.20 eV), and the change in the work of separation by 0.05 eV on average (5% of the mean size, and at most 0.39 eV). Harder searches on other potentials found a form over 0.05 eV lower, in the bulk or at the boundary, in none of 40 random cases, and on the faces in 1 of 40.", "lab_check": "This sort missed its lab check, of segregation energies in metals. Differences between guests' enthalpies in one metal were off by 0.43 eV, or 139% of their measured size. The median of three of our higher-energy boundaries stood for a polycrystal. Ours is the lowest site's energy at 0 K, while a measurement is made hot, and averages over many sites.", "clean_boundary": {"method": "r²SCAN", "crystal": "hcp", "disorientation_deg": 62.47, "energy_J_m2": 0.772, "excess_volume_A": 0.11, "work_of_separation_J_m2": 5.85, "roomiest_hole_radius_A": 2.06, "roomiest_hole_radius_in_the_bulk_A": 1.89, "repeat_in_coincidence_cells": 1, "found_by": "A search of 1,768 trials on interatomic potentials, ranked by the learned PET-MAD, varied the grains' slide, the boundary's number of atoms and its repeat, at the crystal's composition. r²SCAN relaxed the lowest candidates, and this is the lowest of those that ended soundly, or the simplest that ties with it."}, "in_the_perfect_crystal": [{"form": "in place of Ru", "r²SCAN": {"site_without_the_guest": {"neighbours": "12 Ru at a mean 2.67 Å", "Voronoi_volume_A3": 13.5}, "guest_to_neighbours_A": {"Ru": [2.71, 2.71, 2.71, 2.71, 2.71, 2.71, 2.76, 2.76, 2.76, 2.76, 2.76, 2.77]}, "guest_Voronoi_volume_A3": 14.5, "largest_move_of_the_host_A": 0.07, "guest_Bader_charge_e": 1.58}}], "at_the_boundary": [{"form": "in place of Ru, on the plane (the roomiest site)", "such_places_per_nm2": 4.5, "r²SCAN": {"site_without_the_guest": {"neighbours": "12 Ru at a mean 2.73 Å", "Voronoi_volume_A3": 14.6}, "guest_to_neighbours_A": {"Ru": [2.74, 2.74, 2.77, 2.78, 2.79, 2.79, 2.79, 2.79, 2.86, 2.86, 2.86, 2.86]}, "guest_Voronoi_volume_A3": 15.8, "largest_move_of_the_host_A": 0.08, "guest_Bader_charge_e": 1.62, "segregation_energy_eV": -0.98}}, {"form": "in place of Ru, 1.3 Å from the plane", "such_places_per_nm2": 9.0, "r²SCAN": {"site_without_the_guest": {"neighbours": "11 Ru at a mean 2.65 Å", "Voronoi_volume_A3": 13.8}, "guest_to_neighbours_A": {"Ru": [2.53, 2.7, 2.7, 2.71, 2.73, 2.77, 2.77, 2.78, 2.78, 2.8, 2.8]}, "guest_Voronoi_volume_A3": 15.1, "largest_move_of_the_host_A": 0.14, "guest_Bader_charge_e": 1.55, "segregation_energy_eV": -0.38}}, {"form": "in place of Ru, 1.3 Å from the plane", "such_places_per_nm2": 9.0, "r²SCAN": {"site_without_the_guest": {"neighbours": "12 Ru at a mean 2.69 Å", "Voronoi_volume_A3": 13.7}, "guest_to_neighbours_A": {"Ru": [2.67, 2.71, 2.74, 2.74, 2.74, 2.75, 2.75, 2.75, 2.77, 2.77, 2.85, 2.86]}, "guest_Voronoi_volume_A3": 14.8, "largest_move_of_the_host_A": 0.11, "guest_Bader_charge_e": 1.58, "segregation_energy_eV": -0.34}}, {"form": "in place of Ru, 2.3 Å from the plane", "such_places_per_nm2": 9.0, "r²SCAN": {"site_without_the_guest": {"neighbours": "12 Ru at a mean 2.69 Å", "Voronoi_volume_A3": 13.7}, "guest_to_neighbours_A": {"Ru": [2.64, 2.72, 2.73, 2.75, 2.75, 2.77, 2.77, 2.77, 2.78, 2.79, 2.79, 2.8]}, "guest_Voronoi_volume_A3": 14.8, "largest_move_of_the_host_A": 0.11, "guest_Bader_charge_e": 1.57, "segregation_energy_eV": -0.23}}, {"form": "in place of Ru, 3.6 Å from the plane", "such_places_per_nm2": 9.0, "r²SCAN": {"site_without_the_guest": {"neighbours": "12 Ru at a mean 2.68 Å", "Voronoi_volume_A3": 13.6}, "guest_to_neighbours_A": {"Ru": [2.7, 2.7, 2.7, 2.72, 2.72, 2.74, 2.75, 2.75, 2.78, 2.78, 2.79, 2.79]}, "guest_Voronoi_volume_A3": 14.6, "largest_move_of_the_host_A": 0.08, "guest_Bader_charge_e": 1.57, "segregation_energy_eV": -0.02}}, {"form": "in place of Ru, on the plane (the tightest site)", "such_places_per_nm2": 4.5, "r²SCAN": {"site_without_the_guest": {"neighbours": "12 Ru at a mean 2.67 Å", "Voronoi_volume_A3": 13.4}, "guest_to_neighbours_A": {"Ru": [2.68, 2.68, 2.69, 2.69, 2.69, 2.69, 2.77, 2.77, 2.77, 2.77, 2.79, 2.79]}, "guest_Voronoi_volume_A3": 14.4, "largest_move_of_the_host_A": 0.08, "guest_Bader_charge_e": 1.55, "segregation_energy_eV": 0.11}}], "lowest_form": {"segregation_energy_eV": {"r²SCAN": -0.98, "PBEsol": -1.0, "RPBE": -0.91}, "agreement": "The methods agree on the sign. In r²SCAN, PBEsol and RPBE the boundary binds the guest. They span 0.09 eV, or 9% of the largest."}, "cohesion": {"method": "The cell is parted at the weakest cut that was found for the clean boundary (others may be as weak) by 13 Å of vacuum, with a dipole correction, and relaxed. The change in the work of separation is the guest's energy on the faces less that in its lowest form at the boundary (Rice and Wang's measure), so a positive one strengthens it and a negative one embrittles it. This is ideal brittle parting, with no plasticity, and it matters only as far as the guest gathers there. r²SCAN relaxed 4 of the potential's forms on the faces.", "lab_check": "This sort passed its lab check, of the sign of a guest's effect on cohesion in metals. Most of those measurements are loose, and the size of the change is unchecked.", "doubts": ["Some of these results are doubtful; see the notes after them."], "with_the_guest_in_its_lowest_form_on_or_just_under_either_face": {"form": "in place of Ru, in the outermost plane of a face", "r²SCAN": {"site_without_the_guest": {"neighbours": "7 Ru at a mean 2.61 Å"}, "guest_off_that_site_A": 0.37, "guest_to_neighbours_A": {"Ru": [2.66, 2.76, 2.76, 2.76, 2.76, 2.88, 2.88]}, "largest_move_of_the_host_A": 0.06, "guest_Bader_charge_e": 1.44, "change_in_work_function_eV": -0.4, "segregation_energy_eV": -1.64}, "change_in_work_of_separation_eV_per_guest": {"r²SCAN": -0.66, "PBEsol": -0.78, "RPBE": -0.5}, "at_this_coverage": {"r²SCAN": {"J_m2": -0.16, "percent_of_the_clean_work": -2.7}}, "agreement": "The methods agree on the sign. In r²SCAN, PBEsol and RPBE it lowers the work of separation of the boundary. They span 0.28 eV, or 36% of the largest."}, "with_the_guest_left_where_that_cut_finds_it": "the same form", "notes_on_the_results": {"doubts": ["In r²SCAN, on the faces, the cell without the guest is magnetic, which may be an artefact."]}}, "structure": {"about": "The lowest form at the boundary, relaxed in r²SCAN, in Å, from the guest outwards. The boundary is normal to z.", "cell": [[8.112, 0.0, 0.0], [4.056, 8.217, 0.0], [0.0, 0.0, 26.949]], "atoms": "Zr 0.00 0.00 0.00; Ru 0.00 2.41 -1.30; Ru 0.00 2.41 1.30; Ru 2.77 -0.16 0.00; Ru -2.77 -0.16 0.00; Ru -1.38 0.33 2.40; Ru -1.37 0.33 -2.40; Ru 1.38 0.33 2.40; Ru 1.38 0.33 -2.40; Ru -1.36 -2.11 -1.36; Ru -1.35 -2.11 1.36; Ru 1.36 -2.11 -1.36; Ru 1.36 -2.12 1.36; Ru -2.68 2.32 -1.26; Ru -2.68 2.32 1.26; Ru 2.68 2.32 1.26; Ru 2.69 2.32 -1.26; Ru 0.00 -3.90 0.00; Ru 0.00 -1.69 3.57; Ru 0.00 -1.69 -3.57; Ru 0.00 2.07 3.85; Ru 0.00 2.07 -3.85; Ru 4.06 0.32 2.32; Ru 4.06 0.32 -2.32; Ru -4.06 -2.08 -1.35; Ru -4.05 -2.08 1.35; Ru -2.71 -3.94 0.00; Ru -2.70 -1.68 3.60; Ru -2.70 -1.68 -3.60; Ru 2.71 -1.68 3.60; Ru 2.71 -1.68 -3.60; Ru -1.36 4.11 2.65; Ru 1.37 4.11 2.65; Ru -1.36 4.11 -2.65; Ru 1.37 4.11 -2.65; Ru -2.71 2.08 3.86; Ru 2.71 2.08 3.86; Ru -2.71 2.08 -3.86; Ru 2.71 2.08 -3.86; Ru -1.35 0.07 5.03; Ru -1.35 0.07 -5.03; Ru 1.35 0.07 -5.03; Ru 1.35 0.07 5.03; Ru -1.35 -3.69 4.83; Ru -1.35 -3.69 -4.83; Ru 1.35 -3.69 4.83; Ru 1.35 -3.69 -4.83; Ru 4.06 4.08 2.62; Ru 4.06 4.08 -2.62; Ru 4.06 0.08 5.02; Ru 4.06 0.08 -5.02; Ru 0.00 -1.92 6.24; Ru 0.00 -1.92 -6.24; Ru -5.40 -3.93 0.00; Ru 1.36 2.52 6.04; Ru -1.35 2.52 6.04; Ru -1.35 2.52 -6.05; Ru 1.36 2.52 -6.04; Ru -2.70 -1.92 6.24; Ru -2.70 -1.92 -6.24; Ru 2.71 -1.92 6.24; Ru 2.71 -1.92 -6.24; Ru 0.00 0.52 7.26; Ru 0.00 0.52 -7.26; Ru -4.05 -3.70 -4.84; Ru -4.05 -3.70 4.84; Ru 4.06 2.52 6.05; Ru 4.06 2.52 -6.05; Ru -2.71 0.52 7.26; Ru -2.70 0.52 -7.27; Ru 2.71 0.52 7.26; Ru 2.71 0.52 -7.27; Ru 1.35 -3.91 -7.45; Ru -1.35 -3.91 -7.45; Ru 1.35 -3.91 7.45; Ru -1.35 -3.91 7.45; Ru -1.35 -1.47 8.48; Ru 1.35 -1.47 8.48; Ru -1.35 -1.47 -8.49; Ru 1.35 -1.47 -8.49; Ru -1.35 2.30 8.67; Ru 1.35 2.30 8.67; Ru -1.35 2.30 -8.67; Ru 1.35 2.30 -8.67; Ru -4.06 -3.92 -7.45; Ru -4.06 -3.92 7.45; Ru -4.05 -1.47 8.49; Ru -4.05 -1.47 -8.49; Ru 4.06 2.30 8.67; Ru 4.06 2.30 -8.67; Ru 0.00 0.29 9.91; Ru 0.00 0.29 -9.91; Ru 0.00 -3.46 9.64; Ru 0.00 -3.46 -9.64; Ru -2.70 0.29 9.91; Ru 2.70 0.29 9.91; Ru -2.70 0.29 -9.91; Ru 2.70 0.29 -9.91; Ru -2.70 -3.46 9.64; Ru -2.70 -3.46 -9.64; Ru 0.00 2.73 10.86; Ru 0.00 2.73 -10.86; Ru 1.35 -1.72 11.16; Ru -1.35 -1.72 11.16; Ru 1.35 -1.72 -11.16; Ru -1.35 -1.72 -11.16; Ru -2.70 2.73 10.86; Ru 2.70 2.73 10.86; Ru -2.70 2.73 -10.86; Ru 2.71 2.73 -10.86; Ru -5.41 -3.46 9.64; Ru -5.41 -3.46 -9.64; Ru -4.06 -1.73 11.16; Ru -4.06 -1.73 -11.16; Ru -1.35 0.68 12.14; Ru 1.35 0.68 12.14; Ru -1.35 0.68 -12.14; Ru 1.35 0.68 -12.14; Ru 0.00 -3.74 12.22; Ru 0.00 -3.74 -12.22; Ru 4.06 0.68 12.14; Ru 4.06 0.68 -12.14; Ru -2.70 -3.74 12.22; Ru -2.70 -3.74 -12.22; Ru 0.00 -1.26 13.47; Ru 0.00 2.51 13.47; Ru -2.70 -1.26 13.47; Ru 2.71 -1.26 13.47; Ru -5.41 -3.74 12.22; Ru -5.41 -3.74 -12.22; Ru -2.70 2.51 13.47; Ru 2.71 2.51 13.47"}, "run_times": ["relaxations with the learned potential PET-MAD, which propose the guest's sites, 3 runs (96 to 132 atoms): 69 to 170 s each on 16 vCPUs (AMD EPYC, Intel Xeon).", "r²SCAN relaxation, 13 runs (96 to 132 atoms): 79 to 1,320 s each on 8 vCPUs (AMD EPYC, Intel Xeon).", "r²SCAN single point, with a search for lower electronic states, in the DFT code, 2 runs (96 atoms): 659 to 694 s each on 8 vCPUs (AMD EPYC).", "PBEsol stresses of the perfect crystal, for its lattice, in the DFT code (2 atoms): 13 s on 16 vCPUs (AMD EPYC).", "PBEsol single point, with a search for lower electronic states, in the DFT code, 2 runs (96 atoms): 295 to 982 s each on 8 vCPUs (AMD EPYC, Intel Xeon).", "RPBE stresses of the perfect crystal, for its lattice, in the DFT code (2 atoms): 13 s on 16 vCPUs (AMD EPYC).", "RPBE single point, with a search for lower electronic states, in the DFT code, 2 runs (96 atoms): 255 to 483 s each on 8 vCPUs (AMD EPYC).", "r²SCAN single point, with a search for lower electronic states, in the DFT code, 7 runs (132 atoms): 734 to 2,617 s each on 16 vCPUs (AMD EPYC, Intel Xeon, Intel Xeon 6975P-C).", "PBEsol single point, with a search for lower electronic states, in the DFT code, 2 runs (132 atoms): 25 to 55 s each on one H100.", "PBEsol single point, with a search for lower electronic states, in the DFT code, 2 runs (132 atoms): 26 to 39 s each on one H200.", "RPBE single point, with a search for lower electronic states, in the DFT code, 2 runs (132 atoms): 24 to 37 s each on one H100.", "RPBE single point, with a search for lower electronic states, in the DFT code, 2 runs (132 atoms): 26 to 37 s each on one H200.", "r²SCAN relaxation, 3 runs (132 atoms): 376 to 460 s each on 16 vCPUs (AMD EPYC 9755, Intel Xeon, Intel Xeon 6975P-C).", "r²SCAN relaxation, 2 runs (132 to 133 atoms): 18 to 23 s each on one H100.", "r²SCAN single point, with a search for lower electronic states, in the DFT code (132 atoms): 282 s on one H200.", "r²SCAN single point, with a search for lower electronic states, in the DFT code, 2 runs (132 atoms): 270 to 277 s each on one H100."]}